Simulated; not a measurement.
{"reaction": "SiCl4 + SiH4 → SiHCl3 + SiH3Cl", "what": "Exchange of ligands in the gas: Cl on Si changes places with H on the Si of SiH4.", "about": "One reaction of two uncharged molecules in the gas. The first is a precursor for atomic layer or chemical vapour deposition, a fragment of one or the product of its earlier exchanges, and the other a co-reactant, etchant, by-product or radical that it may meet. Such reactions run where doses overlap, and are only analogues of those on a surface. The reaction was listed by rule, so the same pair may react faster in another way, and its molecules may never have been made. Each is taken as a monomer, though some, such as BH3 and many of Al's, dimerise. Formulas show which atoms are joined, and no multiple bonds.", "method": {"program": "PySCF 2.15.1, in Gaussian basis sets with density fitting. Elements beyond Kr have scalar-relativistic core potentials, and lighter ones no relativity.", "search": "The learned potential OrbMol-v2 searched each molecule's shapes, conformers and spins. It sought the path from random guesses with the bonds half made, and by drawing the free molecules together, and followed each saddle down on both sides. Isomers of one complex are taken to interconvert freely.", "structures": "The lowest few forms of each molecule and the lowest path's saddles were relaxed in ωB97X-D3(BJ), in def2-TZVP with def2-SVP on C and H. So were that path's intermediates, and the reactants' complex and the deepest one where the potential binds them by over 34 kJ/mol, in one whole spin. That functional also gave the harmonic vibrations (by finite differences), the dipoles, the Mayer bond orders and the Hirshfeld charges, whose free atoms are spherical, spin-restricted Hartree–Fock ones.", "energies": "Single points on those structures in def2-TZVPD, with no counterpoise correction. ωB97M-V is the main method, and each molecule has the spin that is lowest in it. Open shells are unrestricted, and so is a singlet saddle, pair's complex or molecule with a partly filled d shell, where ωB97X-D3(BJ) finds that lower. Those states were tested for stability only in that functional, from which the others start. The d⁰ molecules of Cr, Ru and Os were tested too, unless a doubt says otherwise, but are taken as open shells only where all four functionals prefer that by 8 kJ/mol or more, since exact exchange favours it. Other singlet molecules are restricted and untested. r²SCAN has no exact exchange, and usually puts barriers too low. Spin–orbit coupling is left out, but for the levels of free O, OH and halogen atoms, which are from separate first-order PBE0 runs in our DFT code.", "CCSD(T)": "On restricted Hartree–Fock orbitals with a frozen core, in def2-TZVPP, plus MP2's change on going to def2-QZVPP. It isn't extrapolated to a complete basis. Transition metals' outer s and p shells, and the d shells of Ga to Br and In to I, are correlated in these valence bases with no counterpoise correction, which overbinds their saddles and complexes (by up to 26 kJ/mol, or 39%, in a few tests in MP2).", "thermal_terms": "Ideal gases at 1 bar, of rigid rotors with unscaled harmonic vibrations, each in one conformer. The entropy of modes under about 100 cm⁻¹ is damped by Grimme's formula. All the methods share these terms.", "rates": "Transition-state theory from the free reactants over each saddle, with Eckart's tunnelling. That is in series with their meeting, as hard spheres 5 Å across, and with the products' parting, by detailed balance with such a meeting (or for a single product, with its falling apart at kT/h). They're forward rates, in the limit of high pressure, with any complex in a steady state. An error of 10 kJ/mol changes one eightfold at 300 °C. The shared entropies' error can be tenfold too, and isn't in the spread."}, "known_errors": ["Against measurements on small molecules, ωB97M-V missed three of our five marks. Its reaction enthalpies are off by 7 kJ/mol on average (8%) in 27 cases with no transition metal, which passed, and by 20 (24%) in 14 with one, which missed. Its 16 rates of abstraction are off threefold on average, which passed. Its 12 other rates are off twentyfold, and their changes between like cases by 106%, which missed. The worst are its only two of transition metals: Ti(NMe2)4 with NH3 is ten million times too slow, for no known reason, and Fe(CO)4 with H2, which changes spin, 20,000 times too fast. Its 20 activation energies are off by 7 kJ/mol (42%), which missed. In that order CCSD(T), which lacks that Ti case, is off by 6%, 16%, elevenfold, eightfold and 21%. Four more cases have no calculated rate. Nearly all the rates are of silanes and germanes, and none is of Mo, W, Ru, Rh or Ir, nor of an exchange between centres, a silylation, an addition to an oxo or a transfer of O.", "In 47 random cases with a rate, most of them small, a separate search from other random starts gave one over ten times higher in 1 (2%), by 300,000 times, and over ten times lower in 2.", "DFT refines only the potential's lowest saddle for a stage, unless that fails. "], "molecules": {"SiCl4": {"spin": "singlet", "reacting_bonds": ["Si–Cl 2.02 Å, order 1.25"], "charges_e": ["Si +0.34"], "dipole_D": 0.01, "symmetry_number": 12}, "SiH4": {"spin": "singlet", "reacting_bonds": ["Si–H 1.48 Å, order 0.96"], "charges_e": ["Si +0.29"], "dipole_D": 0.0, "symmetry_number": 12}, "SiHCl3": {"spin": "singlet", "reacting_bonds": ["Si–H 1.47 Å, order 0.94"], "charges_e": ["Si +0.35"], "dipole_D": 0.83, "symmetry_number": 3}, "SiH3Cl": {"spin": "singlet", "reacting_bonds": ["Si–Cl 2.05 Å, order 1.13"], "charges_e": ["Si +0.34"], "dipole_D": 1.34, "symmetry_number": 3}}, "reaction_enthalpy_at_298_K_kJ_mol": {"ωB97M-V": 1.3, "PW6B95-D3(BJ)": 0.3, "PBE0-D3(BJ)": 0.6, "r²SCAN-D4": 2.0, "CCSD(T)": -0.2, "range": "2.2 kJ/mol, of values near zero", "signs": "too near zero to tell"}, "of_which_zero_point_kJ_mol": 5.1, "reaction_entropy_at_298_K_J_mol_K": 29.0, "ωB97M-V_reaction_free_energy_at_1_bar_kJ_mol": {"100 °C": -9.5, "200 °C": -12.4, "300 °C": -15.2, "400 °C": -18.0}, "paths": [{"whole_spin": "singlet", "tries": 192, "path": "The lowest found. A lower one may exist.", "stages": [{"saddle_between": "the reactants' complex and the products' complex, by descents in DFT", "imaginary_mode_cm-1": "259i", "enthalpy_over_the_free_reactants_at_298_K_kJ_mol": {"ωB97M-V": 188.5, "PW6B95-D3(BJ)": 176.6, "PBE0-D3(BJ)": 171.1, "r²SCAN-D4": 176.7, "CCSD(T)": 196.2, "range": "25.1 kJ/mol, 14% of their mean size", "signs": "agree"}, "of_which_zero_point_kJ_mol": 7.3, "entropy_at_298_K_J_mol_K": -125.9, "parting": ["Si–Cl 2.19 Å, order 0.81", "Si–H 1.66 Å, order 0.45"], "forming": ["Si–H 1.63 Å, order 0.49", "Si–Cl 2.37 Å, order 0.56"], "other_bonds_between_the_two": ["Si–Si 2.97 Å, order 0.15"], "charge_on_the_first_reactants_atoms_e": -0.03, "structure_Å": "Cl 0.00 0.00 0.00; Si 1.22 1.15 -1.41; Cl 2.24 -0.54 -2.05; Cl 2.78 2.22 -0.65; Cl 0.34 1.70 -3.18; Si -0.89 2.16 0.41; H -1.75 1.45 1.40; H 0.28 2.30 -0.75; H -0.09 3.12 1.20; H -1.83 2.72 -0.60"}]}], "rates": {"°C": [100, 200, 300, 400], "log10_rate_constant_cm3_per_molecule_and_s": {"ωB97M-V": [-39.5, -33.8, -30.1, -27.5], "PW6B95-D3(BJ)": [-37.8, -32.5, -29.0, -26.6], "PBE0-D3(BJ)": [-37.0, -31.9, -28.5, -26.2], "r²SCAN-D4": [-37.8, -32.5, -29.1, -26.6], "CCSD(T)": [-40.5, -34.7, -30.8, -28.1], "range": [3.5, 2.8, 2.3, 1.9]}, "ωB97M-V_log10_chance_per_collision": [-30.1, -24.5, -20.9, -18.3], "ωB97M-V_limited_at_300_°C_by": "a saddle", "ωB97M-V_tunnelling_factor_at_the_highest_saddle": [1.0, 1.0, 1.0, 1.0]}, "run_times": ["search over shapes, conformers and spins, with the learned potential OrbMol-v2, 4 runs (5 atoms): 10 to 15 s each on 4 vCPUs (AMD EPYC, Intel Xeon).", "ωB97X-D3(BJ) relaxations and vibrations, and single points in four functionals, in PySCF, 2 runs (5 atoms): 83 to 105 s each on 8 vCPUs (AMD EPYC, Intel Xeon).", "ωB97X-D3(BJ) relaxations and vibrations, and single points in four functionals, in PySCF, 2 runs (5 atoms): 24 to 37 s each on 4 vCPUs (AMD EPYC).", "search for a reaction's path, with the learned potential OrbMol-v2, 2 runs (10 atoms): 97 to 292 s each on 16 vCPUs (AMD EPYC, Intel Xeon).", "ωB97X-D3(BJ) saddle search and vibrations, and single points in four functionals, in PySCF (10 atoms): 1,537 s on 8 vCPUs (AMD EPYC).", "CCSD(T) in a triple-zeta basis, and MP2 in that and a quadruple-zeta one, in PySCF (10 atoms): 999 s on 16 vCPUs (AMD EPYC).", "CCSD(T) in a triple-zeta basis, and MP2 in that and a quadruple-zeta one, in PySCF (5 atoms): 164 s on 8 vCPUs (AMD EPYC).", "CCSD(T) in a triple-zeta basis, and MP2 in that and a quadruple-zeta one, in PySCF, 3 runs (5 atoms): 24 to 143 s each on 4 vCPUs (AMD EPYC)."]}